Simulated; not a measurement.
{"formula": "Sc7Ga3N2", "space_group": "Cmmm", "property": "Bader charges", "method": {"name": "r²SCAN, with Bader's analysis of the density", "program": "our DFT code", "known_error": "In our tests on over 100 crystals, our DFT code's and VASP's mean charges of an element differed by 0.01 e in the median, and by about 0.3 e at most, in perchlorates, where our DFT code's match a calculation with all the electrons."}, "notes": ["Sites are numbered by element in the order of the structure's list, and are given only where an element's atoms differ by 0.05 e or more.", "A Bader charge is not an oxidation state: in a salt it's usually smaller, and in an alloy it also counts how the atoms share the space.", "Our own script averages the atoms' charges, and gives any maximum of the density on a bond between two like atoms of a non-metal or metalloid to those atoms.", "Electrons between the atoms, as in an electride, count as an atom's unless the density has a maximum there."], "values": {"mean_charges_e": {"Sc": 1.46, "Ga": -2.05, "N": -2.05}, "charges_of_unlike_sites_e": {"Sc1": 1.49, "Sc2": 1.41, "Sc3": 1.49, "Sc4": 1.48, "Ga1": -2.31, "Ga2": -1.92}, "mean_basin_volumes_Å3": {"Sc": 11.8, "Ga": 32.0, "N": 13.9}}, "structure": {"cell": {"a": 4.383, "b": 21.989, "c": 4.283}, "sites": [["Sc", "2a", 0, 0, 0], ["Sc", "4i", 0, 0.2011, 0], ["Sc", "4i", 0, 0.3966, 0], ["Sc", "4j", 0, 0.0973, 0.5], ["Ga", "2c", 0.5, 0, 0.5], ["Ga", "4j", 0, 0.3065, 0.5], ["N", "4i", 0, 0.0996, 0]], "relaxed_in": "r²SCAN", "starting_structure": "a guess, made by putting other elements into a known structure and scaling its cell"}, "ground_state": {"method": "r²SCAN", "program": "our DFT code", "energy_above_hull_meV_per_atom": 53, "magnetic_order": "none"}, "run_times": {"this_property": ["Our DFT code, r²SCAN single point with Bader charges (12 atoms, 480 k-points): 12 s on 16 vCPUs (AMD EPYC)."]}}